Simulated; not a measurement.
{"material": "Cmc2₁ Si₂N₂O(110) on Cmcm InBr(010)", "family": "junctions of semiconductors and insulators", "design": {"substrate": "InBr", "film": "Si2N2O", "fit": 1}, "method": "One abrupt interface between two stoichiometric slabs in vacuum, at 0 K, with the film strained to the substrate. Indices are on the axes of each space group's standard setting. Each crystal was relaxed beforehand in r²SCAN+rVV10 in VASP. The learned potential PET-MAD ranked its faces and endings, and with D3 chose the arrangement, and but for magnetic metals and some other magnets set the film's thinning and inner displacements and each slab's far face, which DFT holds as they are. r²SCAN+rVV10 in our DFT code (PAW, 480 eV, dipole correction) relaxed up to 6 Å on each side of the interface, and the same atoms of each slab alone, for up to three pairs of endings. The values are those of the pair with the highest work of separation less the cost of its two cuts, which is the potential's less what the bare slabs gain in DFT. Band edges are those of the unstrained bulk crystals in HSE06, plus any spin–orbit shift from r²SCAN in VASP, lined up by the atoms' potentials in each slab's middle, and followed to the interface along any field there.", "check_against_measurements": {"summary": "The valence offsets were compared with published measurements on 103 pairs, whatever face was measured, and the conduction offsets on 40, many of them derived from measured gaps. They were 0.91 and 0.93 eV off (root mean square). Half of the valence offsets were within 0.38 eV, but 19 missed by over 1 eV, and the worst by 3.9 eV. Sorted afterwards, those with a face that is said to be made neutral by a partly filled plane, or with a warning of a field, did no better than predicting no change, and those with a gap of over 6 eV were about 1.2 eV off. The work and the dipole are unchecked. About a fifth of the library was added after this comparison: most of its magnets, ordered alloys and semimetals, every crystal of over 24 atoms, and those with Pr, Nd or a noble gas.", "properties": {"valence offset": {"bar": "missed, with a mean error in a change of 0.92 eV, against a bar of 0.35 and 1.76 for predicting no change", "least_change_taken_as_resolved": "0.95 eV"}, "conduction offset": {"bar": "missed, with a mean error in a change of 0.70 eV, against a bar of 0.35 and 1.42 for predicting no change", "least_change_taken_as_resolved": "0.95 eV"}}}, "known_limit": "Our DFT code often warns that a k-mesh, which is shifted off Γ, lacks the crystal's symmetry. For 107 bulk crystals with that warning, the HSE06 gaps were within 0.1 eV of VASP's. Its effect on the slabs is untested.", "warnings": ["Nothing tests how far the two crystals would react in time, or whether this interface could be grown. Other faces, endings or oxygen contents can give very different values."], "caution": "Some of these results are doubtful; see the notes after them.", "substrate": {"formula": "InBr", "space_group": "Cmcm", "lattice_lengths_A": [4.499, 12.216, 4.54], "face": "(010)", "cells_in_the_ending": 1, "outer_planes_before_relaxing": "In, Br at 0.6 Å, Br at 3.0 Å", "on_the_relaxed_bare_face": "each element's outermost atom lies at a depth of 0.0 Å for In and 0.6 Å for Br", "hse06_gap_eV": 1.31, "r2scan_rvv10_gap_without_spin_orbit_coupling_eV": 1.1, "spin_orbit_coupling_included": true, "bare_ionisation_energy_eV": 4.46, "bare_electron_affinity_eV": 3.16}, "film": {"formula": "Si2N2O", "space_group": "Cmc2_1", "lattice_lengths_A": [8.874, 5.489, 4.849], "face": "(110)", "cells_in_the_ending": 1, "outer_planes_before_relaxing": "SiN, O at 0.6 Å, N at 1.2 Å, Si₂ at 1.6 Å", "on_the_relaxed_bare_face": "each element's outermost atom lies at a depth of 0.0 Å for N, 0.4 Å for Si and 0.5 Å for O", "note": "The lattice lengths are the unstrained crystal's, and the bare levels the strained film's.", "hse06_gap_eV": 6.65, "r2scan_rvv10_gap_without_spin_orbit_coupling_eV": 5.54, "spin_orbit_coupling_included": false, "bare_ionisation_energy_eV": 7.79, "bare_electron_affinity_eV": 1.14}, "fit": "4 cells of Si₂N₂O(110) on 5 of InBr(010), with [001] along [201], in 102.1 Å² and 240 atoms; the film is strained by +4.0% and −2.9% in the plane and +0.5% along its normal", "values": {"valence_offset_eV": -2.02, "conduction_offset_eV": 3.32, "work_of_separation_J_per_m2": 0.89, "shortest_distance_across_A": 2.18, "interface_dipole_eV": 1.31, "alignment": "straddling (type I), with the lower conduction edge in InBr and the higher valence edge in InBr"}, "standard_errors": {}, "definitions": {"valence_offset_eV": "The film's valence edge less the substrate's.", "conduction_offset_eV": "The film's conduction edge less the substrate's.", "work_of_separation_J_per_m2": "The energy to part the interface into two relaxed slabs, with the film still strained.", "shortest_distance_across_A": "The shortest distance between an atom of the substrate and one of the film.", "interface_dipole_eV": "How far joining raises the film's levels against the substrate's, from where a common vacuum level puts them."}, "search": ["the learned potential PET-MAD, with D3's dispersion, relaxed 32 placings, and has a work of separation of 0.84 J/m² for this one", "InBr ends, before relaxing and in one cell of its face, in In, Br at 0.6 Å, Br at 3.0 Å", "Si₂N₂O ends, before relaxing and in one cell of its face, in SiN, O at 0.6 Å, N at 1.2 Å, Si₂ at 1.6 Å"], "other_endings": [], "bonding": "shortest distance across 2.18 Å (N–In, the film's atom first); contacts within 1.17 times their covalent radii and 0.7 Å of both atoms' shortest: N–In 3.9 per nm² at 2.18–2.23 Å, Si–Br 1.0 per nm² at 2.28 Å, Si–In 2.9 per nm² at 2.54–2.64 Å", "structure": {"cell_A": [[-8.998, 4.54, 0.0], [-4.499, -9.08, 0.0], [0.0, 0.0, 56.0]], "symbols": "In Br Br In In Br Br In In Br Br In In Br Br In In Br Br In In Br Br In In Br Br In In Br Br In In Br Br In In Br Br In In Br Br In In Br Br In In Br Br In In Br Br In In Br Br In In Br Br In In Br Br In In Br Br In In Br Br In In Br Br In N Si O N Si Si N O Si N N Si O N Si Si N O Si N N Si O N Si Si N O Si N N Si O N Si Si N O Si N N Si O N Si Si N O Si N N Si O N Si Si N O Si N N Si O N Si Si N O Si N N Si O N Si Si N O Si N N Si O N Si Si N O Si N N Si O N Si Si N O Si N N Si O N Si Si N O Si N N Si O N Si Si N O Si N N Si O N Si Si N O Si N N Si O N Si Si N O Si N N Si O N Si Si N O Si N N Si O N Si Si N O Si N", "substrate_atoms": 80, "positions_from_the_learned_potential_A": [[-4.5, -1.14, 7.24], [-6.75, -3.4, 7.83], [-9.0, -1.13, 10.23], [-6.75, -3.4, 10.81], [-6.75, -1.14, 13.38], [-9.0, -3.4, 13.98], [-6.75, -1.14, 16.37], [-9.0, -3.4, 16.96], [-4.5, -1.14, 19.49], [-6.75, -3.4, 20.09], [-9.0, -1.14, 22.48], [-6.75, -3.4, 23.07], [-6.52, -1.39, 25.76], [-9.02, -3.71, 26.14], [-6.57, -2.08, 28.81], [-9.54, -3.6, 30.05], [-9.0, -5.68, 7.24], [-6.75, 1.14, 7.83], [-9.0, 3.41, 10.23], [-6.75, 1.14, 10.81], [-6.75, 3.4, 13.38], [-9.0, 1.14, 13.98], [-11.25, -5.67, 16.37], [-9.0, 1.14, 16.96], [-9.0, -5.67, 19.49], [-6.75, 1.14, 20.09], [-9.0, 3.4, 22.48], [-6.75, 1.14, 23.07], [-6.87, 3.44, 25.81], [-8.06, 1.0, 27.43], [-11.36, -5.26, 28.97], [-7.21, 1.15, 29.96], [-9.0, 3.4, 7.24], [-2.25, -3.4, 7.83], [-4.5, -1.13, 10.23], [-2.25, -3.4, 10.81], [-2.25, -1.14, 13.38], [-4.5, -3.4, 13.98], [-2.25, -1.14, 16.37], [-4.5, -3.4, 16.96], [-9.0, 3.4, 19.49], [-2.25, -3.4, 20.09], [-4.5, -1.14, 22.48], [-2.25, -3.4, 23.07], [-2.47, -0.59, 26.51], [-4.07, -3.03, 26.09], [-1.64, -2.19, 29.51], [-5.31, -4.22, 29.7], [-4.5, -5.68, 7.24], [-6.75, -7.94, 7.83], [-9.0, -5.67, 10.23], [-6.75, -7.94, 10.81], [-6.75, -5.67, 13.38], [-4.5, 1.14, 13.98], [-6.75, -5.67, 16.37], [-4.5, 1.14, 16.96], [-4.5, -5.67, 19.49], [-6.75, -7.94, 20.09], [-9.0, -5.67, 22.48], [-6.75, -7.94, 23.07], [-6.8, -5.71, 25.72], [-4.65, 1.26, 25.78], [-7.05, -6.33, 28.58], [-3.78, -0.19, 29.35], [-9.0, -1.14, 7.24], [-11.25, -3.4, 7.83], [-4.5, -5.67, 10.23], [-11.25, -3.4, 10.81], [-11.25, -1.14, 13.38], [-4.5, -7.94, 13.98], [-11.25, -1.14, 16.37], [-4.5, -7.94, 16.96], [-9.0, -1.14, 19.49], [-11.25, -3.4, 20.09], [-4.5, -5.67, 22.48], [-11.25, -3.4, 23.07], [-10.46, -1.03, 25.76], [-3.93, -7.23, 26.64], [-10.15, -1.33, 28.79], [-3.86, -6.5, 29.19], [-8.09, -3.12, 48.76], [-9.29, -2.14, 48.38], [-9.16, -0.56, 48.3], [-10.7, -2.68, 47.67], [-3.15, -6.26, 47.41], [-8.35, 0.23, 47.1], [-9.01, -4.94, 46.82], [-7.31, -3.0, 46.13], [-1.98, -3.96, 45.69], [-9.28, 0.17, 45.64], [-7.13, -1.17, 44.17], [-8.49, -0.08, 44.12], [-10.27, -3.18, 43.56], [-9.7, -0.65, 43.03], [-2.12, -4.22, 42.72], [-9.59, -2.26, 42.41], [-7.97, -2.83, 42.11], [-6.3, -0.85, 41.58], [-3.21, -6.41, 41.01], [-10.52, -2.31, 40.95], [-8.39, -3.69, 39.49], [-9.74, -2.59, 39.43], [-9.26, -1.15, 38.87], [-10.95, -3.16, 38.34], [-3.36, -6.74, 38.03], [-8.58, -0.23, 37.72], [-6.97, -0.8, 37.42], [-7.55, -3.36, 36.89], [-2.21, -4.38, 36.32], [-9.52, -0.28, 36.27], [-7.37, -1.61, 34.81], [-8.74, -0.53, 34.75], [-10.49, -3.6, 34.34], [-9.94, -1.1, 33.66], [-2.37, -4.71, 33.32], [-9.85, -2.74, 33.12], [-8.23, -3.32, 32.85], [-6.63, -1.32, 32.19], [-12.38, -2.43, 31.69], [-10.77, -2.88, 31.71], [-5.84, 1.42, 48.76], [-7.04, 2.4, 48.38], [-11.41, -5.1, 48.3], [-8.46, 1.86, 47.67], [-0.9, -1.72, 47.41], [-10.6, -4.31, 47.1], [-6.76, -0.4, 46.82], [-5.06, 1.54, 46.13], [-4.23, -8.5, 45.69], [-11.52, -4.37, 45.64], [-9.38, -5.71, 44.17], [-10.74, -4.62, 44.12], [-8.02, 1.36, 43.56], [-11.95, -5.19, 43.03], [-4.37, -8.76, 42.72], [-7.34, 2.28, 42.41], [-5.72, 1.71, 42.11], [-8.55, -5.39, 41.58], [-0.96, -1.87, 41.01], [-8.27, 2.23, 40.95], [-6.14, 0.85, 39.49], [-7.49, 1.95, 39.43], [-7.01, 3.39, 38.87], [-8.7, 1.37, 38.34], [-1.11, -2.2, 38.03], [-10.83, -4.77, 37.72], [-9.22, -5.34, 37.42], [-5.3, 1.18, 36.89], [-4.46, -8.92, 36.32], [-11.78, -4.84, 36.28], [-9.62, -6.17, 34.81], [-10.99, -5.07, 34.77], [-8.27, 0.94, 34.25], [-7.69, 3.46, 33.65], [-0.13, -0.16, 33.33], [-7.6, 1.83, 33.08], [-5.98, 1.25, 32.82], [-8.81, -5.88, 32.18], [-10.1, 2.13, 31.7], [-8.47, 1.75, 31.62], [-3.59, -5.39, 48.76], [-4.79, -4.41, 48.38], [-4.66, -2.83, 48.3], [-6.21, -4.95, 47.67], [-7.65, -3.99, 47.41], [-3.85, -2.04, 47.1], [-4.51, -7.21, 46.82], [-2.81, -5.27, 46.13], [-6.48, -1.69, 45.69], [-4.78, -2.1, 45.64], [-2.64, -3.44, 44.17], [-3.99, -2.35, 44.12], [-5.77, -5.45, 43.56], [-5.2, -2.92, 43.03], [-6.62, -1.95, 42.72], [-5.09, -4.53, 42.41], [-3.47, -5.1, 42.11], [-1.8, -3.12, 41.58], [-7.7, -4.14, 41.01], [-6.02, -4.58, 40.95], [-3.89, -5.96, 39.49], [-5.24, -4.86, 39.43], [-4.76, -3.42, 38.87], [-6.45, -5.43, 38.34], [-7.86, -4.47, 38.03], [-4.08, -2.5, 37.72], [-2.47, -3.07, 37.42], [-3.05, -5.63, 36.89], [-6.7, -2.11, 36.33], [-5.0, -2.53, 36.25], [-2.89, -3.93, 34.79], [-4.23, -2.81, 34.72], [-6.0, -5.94, 34.1], [-5.44, -3.38, 33.65], [-6.87, -2.43, 33.37], [-5.35, -4.98, 32.96], [-3.72, -5.56, 32.64], [-2.09, -3.59, 32.17], [-7.93, -4.6, 31.73], [-6.29, -4.88, 31.54], [-1.34, -0.85, 48.76], [-2.54, 0.13, 48.38], [-6.91, -7.37, 48.3], [-3.96, -0.41, 47.67], [-5.4, 0.55, 47.41], [-6.1, -6.58, 47.1], [-2.26, -2.67, 46.82], [-0.56, -0.73, 46.13], [-8.73, -6.23, 45.69], [-7.03, -6.64, 45.64], [-4.89, -7.98, 44.17], [-6.24, -6.89, 44.12], [-3.52, -0.91, 43.56], [-7.45, -7.46, 43.03], [-8.87, -6.49, 42.72], [-2.84, 0.01, 42.41], [-1.22, -0.56, 42.11], [-4.05, -7.66, 41.58], [-5.46, 0.4, 41.01], [-3.77, -0.04, 40.95], [-1.64, -1.42, 39.49], [-2.99, -0.32, 39.43], [-2.51, 1.12, 38.87], [-4.2, -0.9, 38.34], [-5.61, 0.07, 38.03], [-6.33, -7.04, 37.72], [-4.72, -7.61, 37.42], [-0.8, -1.09, 36.89], [-8.95, -6.65, 36.32], [-7.25, -7.08, 36.25], [-5.15, -8.48, 34.8], [-6.49, -7.36, 34.71], [-3.73, -1.4, 34.11], [-3.2, 1.13, 33.63], [-4.6, 2.11, 33.36], [-3.11, -0.46, 32.93], [-1.47, -1.03, 32.65], [-4.41, -8.11, 32.19], [-5.71, -0.06, 31.73], [-4.09, -0.43, 31.52]], "relaxed_positions_A": [[-4.5, -1.14, 7.24], [-6.75, -3.4, 7.83], [-9.0, -1.13, 10.23], [-6.75, -3.4, 10.81], [-6.75, -1.14, 13.38], [-9.0, -3.4, 13.98], [-6.75, -1.14, 16.37], [-9.0, -3.4, 16.96], [-4.5, -1.14, 19.49], [-6.75, -3.4, 20.09], [-9.0, -1.14, 22.48], [-6.75, -3.4, 23.07], [-6.51, -1.38, 25.73], [-9.03, -3.71, 26.14], [-6.63, -2.12, 28.79], [-9.55, -3.61, 30.05], [-9.0, -5.68, 7.24], [-6.75, 1.14, 7.83], [-9.0, 3.41, 10.23], [-6.75, 1.14, 10.81], [-6.75, 3.4, 13.38], [-9.0, 1.14, 13.98], [-11.25, -5.67, 16.37], [-9.0, 1.14, 16.96], [-9.0, -5.67, 19.49], [-6.75, 1.14, 20.09], [-9.0, 3.4, 22.48], [-6.75, 1.14, 23.07], [-6.88, 3.44, 25.79], [-8.06, 0.98, 27.4], [-11.38, -5.26, 28.96], [-7.18, 1.17, 29.94], [-9.0, 3.4, 7.24], [-2.25, -3.4, 7.83], [-4.5, -1.13, 10.23], [-2.25, -3.4, 10.81], [-2.25, -1.14, 13.38], [-4.5, -3.4, 13.98], [-2.25, -1.14, 16.37], [-4.5, -3.4, 16.96], [-9.0, 3.4, 19.49], [-2.25, -3.4, 20.09], [-4.5, -1.14, 22.48], [-2.25, -3.4, 23.07], [-2.44, -0.59, 26.49], [-4.07, -3.02, 26.12], [-1.66, -2.2, 29.5], [-5.35, -4.24, 29.67], [-4.5, -5.68, 7.24], [-6.75, -7.94, 7.83], [-9.0, -5.67, 10.23], [-6.75, -7.94, 10.81], [-6.75, -5.67, 13.38], [-4.5, 1.14, 13.98], [-6.75, -5.67, 16.37], [-4.5, 1.14, 16.96], [-4.5, -5.67, 19.49], [-6.75, -7.94, 20.09], [-9.0, -5.67, 22.48], [-6.75, -7.94, 23.07], [-6.8, -5.7, 25.7], [-4.64, 1.26, 25.77], [-7.12, -6.31, 28.55], [-3.81, -0.17, 29.32], [-9.0, -1.14, 7.24], [-11.25, -3.4, 7.83], [-4.5, -5.67, 10.23], [-11.25, -3.4, 10.81], [-11.25, -1.14, 13.38], [-4.5, -7.94, 13.98], [-11.25, -1.14, 16.37], [-4.5, -7.94, 16.96], [-9.0, -1.14, 19.49], [-11.25, -3.4, 20.09], [-4.5, -5.67, 22.48], [-11.25, -3.4, 23.07], [-10.45, -1.04, 25.73], [-3.95, -7.21, 26.67], [-10.16, -1.33, 28.78], [-3.83, -6.45, 29.19], [-8.09, -3.12, 48.76], [-9.3, -2.14, 48.38], [-9.16, -0.56, 48.31], [-10.71, -2.68, 47.67], [-3.15, -6.26, 47.41], [-8.35, 0.24, 47.1], [-9.01, -4.93, 46.82], [-7.31, -3.0, 46.14], [-1.98, -3.95, 45.69], [-9.28, 0.17, 45.65], [-7.14, -1.17, 44.18], [-8.49, -0.08, 44.12], [-10.27, -3.17, 43.57], [-9.71, -0.65, 43.03], [-2.12, -4.22, 42.72], [-9.59, -2.26, 42.42], [-7.97, -2.82, 42.11], [-6.31, -0.85, 41.58], [-3.21, -6.41, 41.02], [-10.52, -2.31, 40.96], [-8.39, -3.69, 39.49], [-9.74, -2.59, 39.43], [-9.26, -1.15, 38.88], [-10.95, -3.16, 38.34], [-3.36, -6.73, 38.03], [-8.59, -0.23, 37.73], [-6.97, -0.8, 37.42], [-7.55, -3.36, 36.89], [-2.21, -4.38, 36.33], [-9.52, -0.28, 36.28], [-7.37, -1.61, 34.81], [-8.74, -0.52, 34.76], [-10.48, -3.59, 34.35], [-9.93, -1.09, 33.65], [-2.37, -4.7, 33.32], [-9.84, -2.74, 33.12], [-8.23, -3.32, 32.85], [-6.63, -1.32, 32.18], [-12.37, -2.44, 31.69], [-10.76, -2.89, 31.71], [-5.84, 1.42, 48.76], [-7.05, 2.4, 48.38], [-11.41, -5.1, 48.31], [-8.46, 1.86, 47.67], [-0.9, -1.72, 47.41], [-10.6, -4.3, 47.1], [-6.76, -0.39, 46.82], [-5.06, 1.54, 46.14], [-4.23, -8.49, 45.69], [-11.53, -4.37, 45.65], [-9.39, -5.71, 44.18], [-10.74, -4.62, 44.12], [-8.02, 1.37, 43.57], [-11.96, -5.19, 43.03], [-4.37, -8.76, 42.72], [-7.34, 2.28, 42.42], [-5.72, 1.72, 42.11], [-8.56, -5.39, 41.58], [-0.96, -1.87, 41.02], [-8.27, 2.23, 40.96], [-6.14, 0.85, 39.49], [-7.49, 1.95, 39.43], [-7.01, 3.39, 38.88], [-8.7, 1.38, 38.34], [-1.12, -2.19, 38.03], [-10.84, -4.77, 37.73], [-9.22, -5.34, 37.42], [-5.3, 1.18, 36.89], [-4.46, -8.92, 36.33], [-11.78, -4.84, 36.28], [-9.62, -6.17, 34.81], [-10.98, -5.07, 34.77], [-8.27, 0.95, 34.26], [-7.68, 3.47, 33.63], [-0.13, -0.16, 33.32], [-7.59, 1.83, 33.08], [-5.98, 1.24, 32.82], [-8.81, -5.89, 32.17], [-10.09, 2.12, 31.7], [-8.46, 1.73, 31.61], [-3.59, -5.39, 48.76], [-4.8, -4.41, 48.38], [-4.66, -2.83, 48.31], [-6.21, -4.95, 47.67], [-7.65, -3.99, 47.41], [-3.85, -2.03, 47.1], [-4.51, -7.2, 46.82], [-2.81, -5.27, 46.14], [-6.48, -1.68, 45.69], [-4.78, -2.1, 45.65], [-2.64, -3.44, 44.18], [-4.0, -2.35, 44.12], [-5.77, -5.44, 43.57], [-5.21, -2.92, 43.03], [-6.62, -1.95, 42.72], [-5.09, -4.53, 42.42], [-3.47, -5.09, 42.11], [-1.81, -3.12, 41.58], [-7.71, -4.14, 41.02], [-6.02, -4.58, 40.96], [-3.89, -5.96, 39.49], [-5.24, -4.86, 39.43], [-4.76, -3.42, 38.88], [-6.45, -5.43, 38.34], [-7.86, -4.46, 38.03], [-4.09, -2.5, 37.73], [-2.47, -3.07, 37.42], [-3.05, -5.63, 36.89], [-6.7, -2.11, 36.33], [-5.0, -2.53, 36.25], [-2.89, -3.93, 34.79], [-4.23, -2.81, 34.73], [-6.0, -5.94, 34.1], [-5.44, -3.38, 33.64], [-6.87, -2.43, 33.37], [-5.34, -4.98, 32.96], [-3.71, -5.56, 32.64], [-2.09, -3.59, 32.16], [-7.93, -4.61, 31.73], [-6.28, -4.88, 31.53], [-1.34, -0.85, 48.76], [-2.55, 0.13, 48.38], [-6.91, -7.37, 48.31], [-3.96, -0.41, 47.67], [-5.4, 0.55, 47.41], [-6.1, -6.57, 47.1], [-2.26, -2.66, 46.82], [-0.57, -0.73, 46.14], [-8.73, -6.22, 45.69], [-7.03, -6.64, 45.65], [-4.89, -7.98, 44.18], [-6.24, -6.89, 44.12], [-3.52, -0.9, 43.57], [-7.46, -7.46, 43.03], [-8.87, -6.49, 42.72], [-2.84, 0.01, 42.42], [-1.22, -0.55, 42.11], [-4.06, -7.66, 41.58], [-5.46, 0.4, 41.02], [-3.77, -0.04, 40.96], [-1.64, -1.42, 39.49], [-3.0, -0.32, 39.43], [-2.51, 1.12, 38.88], [-4.2, -0.89, 38.34], [-5.61, 0.08, 38.03], [-6.34, -7.04, 37.73], [-4.72, -7.61, 37.42], [-0.8, -1.09, 36.89], [-8.95, -6.65, 36.33], [-7.25, -7.07, 36.25], [-5.14, -8.48, 34.8], [-6.49, -7.36, 34.71], [-3.73, -1.39, 34.11], [-3.19, 1.13, 33.62], [-4.6, 2.11, 33.36], [-3.1, -0.46, 32.93], [-1.47, -1.04, 32.64], [-4.42, -8.11, 32.18], [-5.7, -0.07, 31.75], [-4.08, -0.44, 31.52]], "largest_force_eV_per_A": 0.065}, "notes_on_the_results": {"warnings": ["The joined cell has rearranged, moving an atom of In in InBr by 2.0 Å, and another search could end elsewhere.", "The crystals have begun to react or mix, and the values include that. These atoms have lost at least half of their shortest bonds to their own crystal, and are bonded to the other: 1 In of InBr (from Br to N)."]}, "run_times": ["structure search with the learned potential PET-MAD and D3 (240 atoms): 885 s on 16 vCPUs (AMD EPYC).", "r²SCAN+rVV10 potentials and edges of a bulk crystal in our DFT code, 2 runs (4 to 10 atoms): 7 to 12 s each on 16 vCPUs (AMD EPYC).", "HSE06 band edges of a bulk crystal in our DFT code, 2 runs (4 to 10 atoms): 7 to 8 s each on 16 vCPUs (AMD EPYC).", "r²SCAN+rVV10 relaxation of a slab in our DFT code, 3 runs (80 to 240 atoms): 73 to 288 s each on 16 vCPUs (AMD EPYC, Intel Xeon).", "r²SCAN+rVV10 single point of a slab in our DFT code, 3 runs (80 to 240 atoms): 49 to 206 s each on 16 vCPUs (Intel Xeon)."]}